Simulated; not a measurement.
{"formula": "ZrTi6Bi6", "space_group": "P6/mmm", "property": "plasma frequency and Fermi velocity", "method": {"name": "r²SCAN", "program": "The DFT code and BoltzTraP2 26.3.1", "known_error": "In our tests on 28 metals, its plasma frequencies missed the measured ones by 13% in the median and were mostly too high, most of all in the magnets Fe and FeSn, at 1.7 and 2.6 times the measured."}, "notes": ["BoltzTraP2 interpolated the bands from 180 irreducible k-points. The sums over the Fermi surface are at 300 K, without spin–orbit coupling. The plasma frequency is Drude's, unscreened. All electrons are taken to have one mean free path λ, which isn't calculated. Correlations that make electrons heavier are left out."], "values": {"plasma_frequency_eV": 2.8, "rms_fermi_velocity_1e5_m_per_s": 3.85, "resistivity_times_mean_free_path_1e-16_ohm_m2": 26.0, "lowest_plasma_frequency_eV": 2.77, "highest_plasma_frequency_eV": 2.88, "resistivity_times_mean_free_path_along_best_axis_1e-16_ohm_m2": 25.5, "resistivity_times_mean_free_path_along_worst_axis_1e-16_ohm_m2": 26.9}, "structure": {"cell": {"a": 5.802, "c": 9.634}, "sites": [["Zr", "1a", 0, 0, 0], ["Ti", "6i", 0.5, 0, 0.2502], ["Bi", "2c", "1/3", "2/3", 0], ["Bi", "2d", "1/3", "2/3", 0.5], ["Bi", "2e", 0, 0, 0.3109]], "relaxed_in": "r²SCAN", "starting_structure": "a guess, made by putting other elements into another crystal's structure, and relaxing or resizing it with learned potentials"}, "ground_state": {"method": "r²SCAN", "program": "dft", "energy_above_hull_meV_per_atom": 0, "magnetic_order": "none"}, "notes_on_the_results": {"notes": ["The plasma frequency is 2.77 eV in the ab plane and 2.88 along c, with a root mean square of 2.80. On their own k-mesh, these sums have 0.44 states per eV and atom at the Fermi level.", "The resistivity times λ is 25.5 × 10⁻¹⁶ Ω m² in the ab plane and 26.9 along c, with a harmonic mean of 26.0."]}, "run_times": {"this_property": ["r²SCAN single point with band energies (13 atoms, 196 k-points, bands at 30 k-points): 26 s on 4 vCPUs (AMD EPYC).", "r²SCAN single point with band energies, 4 runs (13 atoms, 196 k-points): from 12 s (bands at 76 k-points) to 25 s (bands at 320 k-points) on 16 vCPUs (AMD EPYC), summing to 75 s.", "BoltzTraP2, band interpolation and Boltzmann transport, 3 runs (13 atoms): from 4 s (7 bands, 30 irreducible k-points) to 5 s (8 bands, 180 irreducible k-points) on 4 vCPUs (AMD EPYC), summing to 13 s.", "Together these used 23 vCPU-minutes."]}}